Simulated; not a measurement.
{"series": "Guests at the Σ9 (114)[1-10] symmetric tilt boundary of Cu (fcc)", "what_changes": "the guest", "about": "These values are gathered from the members' own records, and the series may have further members that aren't given here. A pair of members is compared in the methods that have both. The methods disagree on it if two put it in opposite orders, each by more than any stated margin, and it's otherwise too close to tell if one is within that margin. Signs are counted likewise. A percentage is null where the mean size is within the margin. Agreement between methods doesn't show that they're right.", "quantities": [{"quantity": "segregation energy, in eV: the guest's lowest form at the boundary less its lowest in the bulk, so negative where it's bound", "methods_and_checks": [{"for": ["H", "C", "N", "O", "F", "Mg", "Al", "Si", "P", "S", "Cl", "Ti", "Ni", "Zn", "Zr", "Ru", "Pd", "Ag", "In", "Ta", "Bi"], "about": "r²SCAN relaxations, from a learned potential's search, with the other methods as single points on those structures, scaled to their own lattices. They're at 0 K, with one guest in a small periodic cell. In our tests on 14 cases in metals, twice the area moved the lowest segregation energy by 0.04 eV on average (6% of the mean size, and at most 0.20 eV), and the change in the work of separation by 0.05 eV on average (5% of the mean size, and at most 0.39 eV). Harder searches on other potentials found a form over 0.05 eV lower, in the bulk or at the boundary, in none of 40 random cases, and on the faces in 1 of 40. This sort missed its lab check, of segregation energies in metals. Differences between guests' enthalpies in one metal were off by 0.43 eV, or 139% of their measured size. The median of three of our higher-energy boundaries stood for a polycrystal. Ours is the lowest site's energy at 0 K, while a measurement is made hot, and averages over many sites."}, {"for": ["Mn", "Co"], "about": "r²SCAN relaxations, from a learned potential's search, with the other methods as single points on those structures, scaled to their own lattices. They're at 0 K, with one guest in a small periodic cell. In our tests on 14 cases in metals, twice the area moved the lowest segregation energy by 0.04 eV on average (6% of the mean size, and at most 0.20 eV), and the change in the work of separation by 0.05 eV on average (5% of the mean size, and at most 0.39 eV). Harder searches on other potentials found a form over 0.05 eV lower, in the bulk or at the boundary, in none of 40 random cases, and on the faces in 1 of 40. This sort missed its lab check, of segregation energies in metals. Differences between guests' enthalpies in one metal were off by 0.43 eV, or 139% of their measured size. The median of three of our higher-energy boundaries stood for a polycrystal. Ours is the lowest site's energy at 0 K, while a measurement is made hot, and averages over many sites."}], "members": [{"member": "H", "r²SCAN": -0.11, "PBEsol": -0.11, "RPBE": -0.08}, {"member": "C", "r²SCAN": -0.54, "PBEsol": -0.57, "RPBE": -0.37}, {"member": "N", "r²SCAN": -0.54, "PBEsol": -0.54, "RPBE": -0.42}, {"member": "O", "r²SCAN": -0.69, "PBEsol": -0.71, "RPBE": -0.57}, {"member": "F", "r²SCAN": -0.48, "PBEsol": -0.46, "RPBE": -0.4}, {"member": "Mg", "r²SCAN": -0.5, "PBEsol": -0.51, "RPBE": -0.43}, {"member": "Al", "r²SCAN": -0.09, "PBEsol": -0.11, "RPBE": -0.03}, {"member": "Si", "r²SCAN": -0.12, "PBEsol": -0.12, "RPBE": -0.09}, {"member": "P", "r²SCAN": -0.38, "PBEsol": -0.37, "RPBE": -0.32}, {"member": "S", "r²SCAN": -0.51, "PBEsol": -0.49, "RPBE": -0.41}, {"member": "Cl", "r²SCAN": -0.56, "PBEsol": -0.48, "RPBE": -0.49}, {"member": "Ti", "r²SCAN": -0.42, "PBEsol": -0.41, "RPBE": -0.33}, {"member": "Mn", "r²SCAN": -0.29, "PBEsol": -0.19, "RPBE": -0.19}, {"member": "Co", "r²SCAN": -0.01}, {"member": "Ni", "r²SCAN": 0.01, "PBEsol": 0.01, "RPBE": 0.0}, {"member": "Zn", "r²SCAN": -0.08, "PBEsol": -0.09, "RPBE": -0.08}, {"member": "Zr", "r²SCAN": -0.95, "PBEsol": -0.94, "RPBE": -0.77}, {"member": "Ru", "r²SCAN": -0.22, "PBEsol": -0.22, "RPBE": -0.11}, {"member": "Pd", "r²SCAN": -0.33, "PBEsol": -0.32, "RPBE": -0.25}, {"member": "Ag", "r²SCAN": -0.5, "PBEsol": -0.48, "RPBE": -0.41}, {"member": "In", "r²SCAN": -0.62, "PBEsol": -0.63, "RPBE": -0.52}, {"member": "Ta", "r²SCAN": -0.6, "PBEsol": -0.6, "RPBE": -0.45}, {"member": "Bi", "r²SCAN": -0.97, "PBEsol": -1.0, "RPBE": -0.84}], "agreement": {"margin": 0.05, "PBEsol against r²SCAN": {"on_each_member's_sign": {"agree": 21, "disagree": 0, "too_close_to_tell": 1}, "on_each_pair's_order": {"agree": 197, "disagree": 0, "too_close_to_tell": 34}, "mean_difference": 0.00682, "mean_absolute_difference_as_percent_of_the_mean_size": 4.3, "mean_absolute_difference_in_changes_between_members_as_percent_of_their_mean_size": 10.1}, "RPBE against r²SCAN": {"on_each_member's_sign": {"agree": 20, "disagree": 0, "too_close_to_tell": 2}, "on_each_pair's_order": {"agree": 188, "disagree": 0, "too_close_to_tell": 43}, "mean_difference": 0.0877, "mean_absolute_difference_as_percent_of_the_mean_size": 20.5, "mean_absolute_difference_in_changes_between_members_as_percent_of_their_mean_size": 18.6}}}, {"quantity": "change in the ideal work of separation, in eV for each guest, when the boundary is parted into two free faces, with the guest in its lowest form on or just under either face", "methods_and_checks": [{"for": ["H", "C", "N", "O", "F", "Mg", "Al", "Si", "P", "S", "Cl", "Ti", "Ni", "Zn", "Zr", "Ru", "Pd", "Ag", "In", "Ta", "Bi"], "about": "r²SCAN relaxations, from a learned potential's search, with the other methods as single points on those structures, scaled to their own lattices. They're at 0 K, with one guest in a small periodic cell. In our tests on 14 cases in metals, twice the area moved the lowest segregation energy by 0.04 eV on average (6% of the mean size, and at most 0.20 eV), and the change in the work of separation by 0.05 eV on average (5% of the mean size, and at most 0.39 eV). Harder searches on other potentials found a form over 0.05 eV lower, in the bulk or at the boundary, in none of 40 random cases, and on the faces in 1 of 40. This sort passed its lab check, of the sign of a guest's effect on cohesion in metals. Most of those measurements are loose, and the size of the change is unchecked."}, {"for": ["Mn", "Co"], "about": "r²SCAN relaxations, from a learned potential's search, with the other methods as single points on those structures, scaled to their own lattices. They're at 0 K, with one guest in a small periodic cell. In our tests on 14 cases in metals, twice the area moved the lowest segregation energy by 0.04 eV on average (6% of the mean size, and at most 0.20 eV), and the change in the work of separation by 0.05 eV on average (5% of the mean size, and at most 0.39 eV). Harder searches on other potentials found a form over 0.05 eV lower, in the bulk or at the boundary, in none of 40 random cases, and on the faces in 1 of 40. This sort passed its lab check, of the sign of a guest's effect on cohesion in metals. Most of those measurements are loose, and the size of the change is unchecked."}], "members": [{"member": "H", "r²SCAN": -0.66, "PBEsol": -0.56, "RPBE": -0.56}, {"member": "C", "note": "Relaxed again without the guest, the host of the lowest form on the faces ends in another form, 0.17 eV below the clean parted cell in r²SCAN. The guest's energies there count from that host. If it takes that form only once the guest has gone, they're too high by as much.", "r²SCAN": -0.56, "PBEsol": -0.5, "RPBE": -0.5}, {"member": "N", "note": "Relaxed again without the guest, the host of the lowest form on the faces ends in another form, 0.17 eV below the clean parted cell in r²SCAN. The guest's energies there count from that host. If it takes that form only once the guest has gone, they're too high by as much.", "r²SCAN": -1.05, "PBEsol": -1.09, "RPBE": -0.97}, {"member": "O", "r²SCAN": -1.44, "PBEsol": -1.56, "RPBE": -1.47}, {"member": "F", "r²SCAN": -2.19, "PBEsol": -2.3, "RPBE": -2.11}, {"member": "Mg", "r²SCAN": -0.29, "PBEsol": -0.32, "RPBE": -0.09}, {"member": "Al", "r²SCAN": -0.08, "PBEsol": -0.08, "RPBE": -0.01}, {"member": "Si", "r²SCAN": -0.23, "PBEsol": -0.18, "RPBE": -0.1}, {"member": "P", "note": "Relaxed again without the guest, the host of the lowest form on the faces ends in another form, 0.17 eV below the clean parted cell in r²SCAN. The guest's energies there count from that host. If it takes that form only once the guest has gone, they're too high by as much.", "r²SCAN": -0.88, "PBEsol": -0.66, "RPBE": -0.78}, {"member": "S", "r²SCAN": -2.04, "PBEsol": -1.85, "RPBE": -1.8}, {"member": "Cl", "r²SCAN": -3.46, "PBEsol": -3.32, "RPBE": -3.12}, {"member": "Ti", "r²SCAN": 0.25, "PBEsol": 0.25, "RPBE": 0.2}, {"member": "Mn", "r²SCAN": 0.06, "PBEsol": 0.2, "RPBE": 0.2}, {"member": "Co", "r²SCAN": 0.06}, {"member": "Ni", "r²SCAN": 0.06, "PBEsol": 0.07, "RPBE": 0.06}, {"member": "Zn", "r²SCAN": -0.22, "PBEsol": -0.22, "RPBE": -0.17}, {"member": "Zr", "r²SCAN": 0.24, "PBEsol": 0.27, "RPBE": 0.4}, {"member": "Ru", "r²SCAN": 0.37, "PBEsol": 0.44, "RPBE": 0.4}, {"member": "Pd", "r²SCAN": 0.07, "PBEsol": 0.09, "RPBE": 0.07}, {"member": "Ag", "r²SCAN": -0.27, "PBEsol": -0.23, "RPBE": -0.25}, {"member": "In", "r²SCAN": -0.73, "PBEsol": -0.69, "RPBE": -0.59}, {"member": "Ta", "r²SCAN": 0.39, "PBEsol": 0.4, "RPBE": 0.32}, {"member": "Bi", "r²SCAN": -2.09, "PBEsol": -1.88, "RPBE": -1.59}], "agreement": {"margin": 0.05, "PBEsol against r²SCAN": {"on_each_member's_sign": {"agree": 22, "disagree": 0}, "on_each_pair's_order": {"agree": 219, "disagree": 0, "too_close_to_tell": 12}, "mean_difference": 0.0468, "mean_absolute_difference_as_percent_of_the_mean_size": 9.2, "mean_absolute_difference_in_changes_between_members_as_percent_of_their_mean_size": 9.5}, "RPBE against r²SCAN": {"on_each_member's_sign": {"agree": 21, "disagree": 0, "too_close_to_tell": 1}, "on_each_pair's_order": {"agree": 215, "disagree": 2, "too_close_to_tell": 14}, "mean_difference": 0.104, "mean_absolute_difference_as_percent_of_the_mean_size": 14.7, "mean_absolute_difference_in_changes_between_members_as_percent_of_their_mean_size": 12.8}}}]}